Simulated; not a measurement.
{"series": "Competing phases: perovskite ATiO₃ with 2 Bi for A and 2 Sc for Ti in 8 formula units, with its cations in a quasi-random order, stress-free", "what_changes": "A", "about": "These values are gathered from the members' own records, and the series may have further members that aren't given here. A pair of members is compared in the methods that have both. The methods disagree on it if two put it in opposite orders, each by more than any stated margin, and it's otherwise too close to tell if one is within that margin. Signs are counted likewise. A percentage is null where the mean size is within the margin. Agreement between methods doesn't show that they're right.", "quantities": [{"quantity": "its energy over the compounds into which it could split, in meV per formula unit", "methods_and_checks": ["DFT in VASP at 0 K, in small ordered cells, from structures that the learned potential PET-MAD proposed. Each functional has its own relaxations, but for HSE06, which is on the r²SCAN+rVV10 structures. For such cells it has no check against measurements. A doped cell is one arrangement in one shape of cell, either of which can decide the sign of a change."], "members": [{"member": "Ba", "note": "As the cell repeats, its added Bi and Sc atoms form endless rows of sites under 4 Å apart. The perovskite BiScO₃ cell ends in another form in the LDA than in r²SCAN+rVV10 and PBEsol, so their values are for different structures, in which some distances differ by about 0.6 Å or more, even at one volume.", "r²SCAN+rVV10": 30.5, "PBEsol": 54.9, "LDA": 71.7, "HSE06": 5.2}, {"member": "Ca", "note": "As the cell repeats, its added Bi and Sc atoms form endless rows of sites under 4 Å apart. The perovskite BiScO₃ cell ends in another form in the LDA than in r²SCAN+rVV10 and PBEsol, so their values are for different structures, in which some distances differ by about 0.6 Å or more, even at one volume.", "r²SCAN+rVV10": 94.0, "PBEsol": 87.1, "LDA": 96.9, "HSE06": 93.4}, {"member": "Sr", "note": "As the cell repeats, its added Bi and Sc atoms form endless rows of sites under 4 Å apart. The perovskite BiScO₃ cell ends in another form in the LDA than in r²SCAN+rVV10 and PBEsol, so their values are for different structures, in which some distances differ by about 0.6 Å or more, even at one volume.", "r²SCAN+rVV10": 84.8, "PBEsol": 79.1, "LDA": 87.9, "HSE06": 84.8}], "agreement": {"margin": 1.5, "all methods": {"on_each_member's_sign": {"agree": 3, "disagree": 0}, "on_each_pair's_order": {"agree": 3, "disagree": 0}}, "PBEsol against r²SCAN+rVV10": {"on_each_member's_sign": {"agree": 3, "disagree": 0}, "on_each_pair's_order": {"agree": 3, "disagree": 0}, "mean_difference": 3.93, "mean_absolute_difference_as_percent_of_the_mean_size": 17.7, "mean_absolute_difference_in_changes_between_members_as_percent_of_their_mean_size": 49.3}, "LDA against r²SCAN+rVV10": {"on_each_member's_sign": {"agree": 3, "disagree": 0}, "on_each_pair's_order": {"agree": 3, "disagree": 0}, "mean_difference": 15.7, "mean_absolute_difference_as_percent_of_the_mean_size": 22.6, "mean_absolute_difference_in_changes_between_members_as_percent_of_their_mean_size": 60.3}, "HSE06 against r²SCAN+rVV10": {"on_each_member's_sign": {"agree": 3, "disagree": 0}, "on_each_pair's_order": {"agree": 3, "disagree": 0}, "mean_difference": -8.63, "mean_absolute_difference_as_percent_of_the_mean_size": 12.4, "mean_absolute_difference_in_changes_between_members_as_percent_of_their_mean_size": 39.8}}}]}